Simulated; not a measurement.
{"formula": "CuS2Br", "space_group": "P2_1/c", "property": "band gap", "method": {"name": "HSE06, without phonons or spin–orbit coupling, but for the values that name the coupling", "program": "dft", "known_error": "In our tests on 80 compounds of Cu or Ag, HSE06 missed the measured gap by 0.35 eV on average, and was usually too narrow."}, "notes": ["HSE06's band edges were sought on its k-mesh, at points where the ground state's bands lie at or near their edges, and where its own levels pointed to a narrower gap. So a place that symmetry doesn't fix is usually taken from those bands, and is only rough.", "Coordinates of k are in the reciprocal axes of the conventional cell."], "structure": {"cell": {"a": 7.493, "b": 4.736, "c": 12.11, "beta": 120.38}, "sites": [["Cu", "4e", 0.1885, 0.2183, 0.2476], ["S", "4e", 0.3096, 0.533, 0.1661], ["S", "4e", 0.4413, 0.5984, 0.8307], ["Br", "4e", 0.1229, 0.0327, 0.8969]], "relaxed_in": "r²SCAN+rVV10", "starting_structure": "a guess, made by putting other elements into another crystal's structure, and relaxing or resizing it with learned potentials"}, "values": {"band_gap_eV": 1.7, "gap_type": "indirect", "valence_top_at": "Γ", "conduction_bottom_at": "near k = (0.42, 0, −0.44)", "least_direct_gap_eV": 1.75, "least_direct_gap_at": "Γ", "band_gap_with_spin_orbit_eV": 1.69}, "ground_state": {"method": "r²SCAN+rVV10", "program": "dft", "energy_above_hull_meV_per_atom": 0, "band_gap_eV": 1.1, "magnetic_order": "none"}, "notes_on_the_results": {"notes": ["The gap with spin–orbit coupling is HSE06's, less the 0.01 eV that the coupling takes from the gap in r²SCAN on this structure."]}, "run_times": {"this_property": ["HSE06 single point with band energies (16 atoms, 50 k-points, bands at 8 k-points): 45 s on 16 vCPUs (Intel Xeon).", "r²SCAN single point (16 atoms, 24 k-points): 15 s on 4 vCPUs (Intel Xeon).", "r²SCAN single point (16 atoms, 100 k-points): 6 s on 16 vCPUs (AMD EPYC).", "r²SCAN single point with band energies, 2 runs (16 atoms, 24 k-points): 8 s (bands at 69 k-points) and 8 s (bands at 40 k-points) on 16 vCPUs (AMD EPYC).", "r²SCAN single point with band energies (16 atoms, 24 k-points, bands at 22 k-points): 22 s on 4 vCPUs (Intel Xeon).", "r²SCAN+SOC single point with band energies (16 atoms, 24 k-points, with a search for the band edges over many further k-points): 33 s on 16 vCPUs (Intel Xeon).", "Together these used 29 vCPU-minutes.", "Of these, the runs added for a study of the band edges with spin–orbit coupling (methods run: r²SCAN, r²SCAN+SOC) used 17 vCPU-minutes.", "A calculation may also rest on runs that weren't added for it."]}}